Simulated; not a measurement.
{"formula": "Ba4Pt9In13", "space_group": "P-6m2", "property": "plasma frequency and Fermi velocity", "method": {"name": "r²SCAN", "program": "The DFT code and BoltzTraP2 26.3.1", "known_error": "In our tests on 28 metals, its plasma frequencies missed the measured ones by 13% in the median and were mostly too high, most of all in the magnets Fe and FeSn, at 1.7 and 2.6 times the measured."}, "notes": ["BoltzTraP2 interpolated the bands from 567 irreducible k-points. The sums over the Fermi surface are at 300 K, without spin–orbit coupling. The plasma frequency is Drude's, unscreened. All electrons are taken to have one mean free path λ, which isn't calculated. Correlations that make electrons heavier are left out."], "structure": {"cell": {"a": 12.488, "c": 4.522}, "sites": [["Ba", "1a", 0, 0, 0], ["Ba", "3k", 0.4625, 0.5375, 0.5], ["Pt", "3j", 0.208, 0.792, 0], ["Pt", "3j", 0.5894, 0.4106, 0], ["Pt", "3k", 0.8732, 0.1268, 0.5], ["In", "1c", "1/3", "2/3", 0], ["In", "3k", 0.1334, 0.8666, 0.5], ["In", "3k", 0.7482, 0.2518, 0.5], ["In", "6l", 0.3297, 0.0441, 0]], "relaxed_in": "r²SCAN", "starting_structure": "a guess, made by putting other elements into another crystal's structure, and relaxing or resizing it with learned potentials"}, "values": {"plasma_frequency_eV": 3.35, "rms_fermi_velocity_1e5_m_per_s": 4.78, "resistivity_times_mean_free_path_1e-16_ohm_m2": 22.4, "lowest_plasma_frequency_eV": 1.93, "highest_plasma_frequency_eV": 5.12, "resistivity_times_mean_free_path_along_best_axis_1e-16_ohm_m2": 10.0, "resistivity_times_mean_free_path_along_worst_axis_1e-16_ohm_m2": 58.4}, "ground_state": {"method": "r²SCAN", "program": "dft", "energy_above_hull_meV_per_atom": 0, "magnetic_order": "none"}, "notes_on_the_results": {"notes": ["The plasma frequency is 1.93 eV in the ab plane and 5.12 along c, with a root mean square of 3.35. On their own k-mesh, these sums have 0.44 states per eV and atom at the Fermi level.", "The resistivity times λ is 58.4 × 10⁻¹⁶ Ω m² in the ab plane and 10.0 along c, with a harmonic mean of 22.4."]}, "run_times": {"this_property": ["r²SCAN single point with band energies, 9 runs (26 atoms, 144 k-points): from 62 s (bands at 24 k-points) to 6.9 min (bands at 320 k-points) on 16 vCPUs (Intel Xeon), summing to 41 min.", "BoltzTraP2, band interpolation and Boltzmann transport, 5 runs (26 atoms, 18 bands): from 2 s (48 irreducible k-points) to 6 s (567 irreducible k-points) on 4 vCPUs (AMD EPYC), summing to 17 s.", "Together these used 11 vCPU-hours."]}}